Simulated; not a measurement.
{"formula": "SrAsF5", "space_group": "Pbcm", "property": "phonon spectrum", "method": {"name": "harmonic phonons by finite displacements in r²SCAN", "program": "The DFT code for the forces and phonopy 4.13 for the interpolation, with our own scripts for the force constants and sums", "known_error": "In our tests of r²SCAN on insulators without moments, the highest optical frequency at Γ, without any longitudinal shift, was typically 1.3% from the measured one (91 crystals) and the entropy at 298 K 1.2% (62), with nine in ten within about 6 and 4%, but one soft polar mode was 30% too low."}, "notes": ["The force constants are from frozen waves at 8 distinct wavevectors, on a superlattice that is at least 8 Å across.", "The LO–TO splitting is from Born charges and ε∞ found by perturbation theory with r²SCAN.", "The optical frequencies at Γ are without the shift of the longitudinal modes.", "On a superlattice under 10 Å across the displacements may be off by 5% or more, since it has few of the long waves on which they rest.", "The sums over the modes are given whether or not the crystal survives to each temperature, and leave out anharmonicity and thermal expansion.", "An instability between the calculated wavevectors could be missed, as could a weak one to a uniform strain.", "The Debye temperature is that of a Debye spectrum with the same mean frequency, and can lie far from the usual one, which rests on the sound waves.", "The dispersion's lines are in the reciprocal axes of the conventional cell, and run from Γ up to the wave that doubles the primitive cell. A point with * is interpolated, which is least sure for the lowest branches, and can make a real mode imaginary. At ζ = 0 the longitudinal modes have their shift for that direction. On a superlattice under 10 Å across, a low mode with * can be off by half or more, as one was in our test of HfVGe.", "Wavevectors q are in the reciprocal axes of the conventional cell.", "The remaining notes are on the crystal's structure and ground state.", "The gap of a halide in r²SCAN is typically 25 to 35% too narrow, by our tests."], "values": {"has_imaginary_modes": false, "highest_frequency_cm-1": 614, "optical_frequencies_at_gamma_cm-1": [43, 47, 63, 68, 69, 72, 74, 75, 83, 87, 90, 95, 95, 107, 110, 111, 112, 113, 123, 124, 124, 130, 132, 133, 134, 138, 143, 145, 149, 152, 155, 156, 159, 164, 166, 188, 198, 224, 227, 241, 241, 242, 247, 248, 251, 252, 257, 261, 263, 267, 288, 295, 298, 310, 310, 319, 321, 321, 345, 346, 360, 375, 376, 382, 385, 393, 403, 404, 406, 409, 415, 428, 428, 432, 435, 444, 502, 582, 586, 600, 603], "highest_longitudinal_frequency_at_gamma_cm-1": 614, "frequencies_at_zone_boundary_cm-1": {"q = (1/2, 0, 0)": [24, 36, 40, 54, 66, 68, 71, 76, 90, 92, 95, 97, 99, 102, 103, 103, 106, 108, 109, 115, 115, 118, 120, 128, 128, 138, 139, 141, 143, 143, 147, 152, 158, 158, 161, 168, 173, 175, 180, 196, 215, 227, 228, 228, 235, 237, 238, 240, 241, 242, 246, 247, 255, 294, 304, 311, 314, 333, 337, 338, 342, 347, 351, 356, 358, 367, 367, 368, 379, 393, 407, 407, 413, 421, 424, 436, 437, 437, 449, 454, 596, 596, 599, 602], "q = (1/2, 0, 1/2)": [29, 29, 55, 55, 73, 73, 76, 76, 77, 77, 86, 86, 92, 92, 96, 96, 114, 114, 121, 121, 124, 124, 131, 131, 135, 135, 139, 139, 149, 149, 154, 154, 160, 160, 166, 166, 168, 168, 178, 178, 221, 221, 228, 228, 235, 235, 240, 240, 242, 242, 244, 244, 285, 285, 298, 298, 322, 322, 330, 330, 345, 345, 362, 362, 365, 365, 369, 369, 379, 379, 406, 406, 421, 421, 425, 425, 444, 444, 447, 447, 597, 597, 599, 599], "q = (0, 1/2, 0)": [30, 30, 49, 49, 61, 61, 67, 67, 74, 74, 80, 80, 95, 95, 96, 96, 105, 105, 106, 106, 112, 112, 117, 117, 126, 126, 137, 137, 144, 144, 149, 149, 156, 156, 166, 166, 170, 170, 197, 197, 235, 235, 237, 237, 240, 240, 249, 249, 250, 250, 260, 260, 289, 289, 302, 302, 312, 312, 332, 332, 333, 333, 365, 365, 378, 378, 388, 388, 402, 402, 408, 408, 418, 418, 434, 434, 438, 438, 464, 464, 594, 594, 603, 603], "q = (1/2, 1/2, 0)": [33, 33, 45, 45, 75, 75, 76, 76, 80, 80, 83, 83, 96, 96, 107, 107, 111, 111, 117, 117, 121, 121, 133, 133, 134, 134, 141, 141, 147, 147, 152, 152, 153, 153, 158, 158, 172, 172, 186, 186, 221, 221, 224, 224, 236, 236, 239, 239, 246, 246, 247, 247, 275, 275, 308, 308, 321, 321, 330, 330, 342, 342, 361, 361, 368, 368, 374, 374, 388, 388, 395, 395, 411, 411, 436, 436, 437, 437, 450, 450, 596, 596, 599, 599], "q = (0, 0, 1/2)": [38, 38, 40, 40, 55, 55, 62, 62, 65, 65, 81, 81, 86, 86, 99, 99, 105, 105, 116, 116, 117, 117, 121, 121, 129, 129, 134, 134, 142, 142, 147, 147, 163, 163, 164, 164, 184, 184, 189, 189, 225, 225, 237, 237, 246, 246, 254, 254, 256, 256, 258, 258, 282, 282, 285, 285, 320, 320, 321, 321, 364, 364, 368, 368, 374, 374, 386, 386, 403, 403, 405, 405, 422, 422, 432, 432, 439, 439, 498, 498, 584, 584, 602, 602], "q = (1/2, 1/2, 1/2)": [40, 40, 40, 40, 74, 74, 74, 74, 90, 90, 90, 90, 100, 100, 100, 100, 106, 106, 106, 106, 124, 124, 124, 124, 140, 140, 140, 140, 149, 149, 149, 149, 165, 165, 165, 165, 173, 173, 173, 173, 224, 224, 224, 224, 236, 236, 236, 236, 246, 246, 246, 246, 290, 290, 290, 290, 324, 324, 324, 324, 356, 356, 356, 356, 368, 368, 368, 368, 392, 392, 392, 392, 422, 422, 422, 422, 446, 446, 446, 446, 598, 598, 598, 598], "q = (0, 1/2, 1/2)": [46, 46, 46, 46, 53, 53, 53, 53, 75, 75, 75, 75, 89, 89, 89, 89, 110, 110, 110, 110, 126, 126, 126, 126, 136, 136, 136, 136, 147, 147, 147, 147, 155, 155, 155, 155, 177, 177, 177, 177, 237, 237, 237, 237, 238, 238, 238, 238, 257, 257, 257, 257, 289, 289, 289, 289, 322, 322, 322, 322, 363, 363, 363, 363, 380, 380, 380, 380, 403, 403, 403, 403, 433, 433, 433, 433, 450, 450, 450, 450, 598, 598, 598, 598]}, "dispersion_cm-1": {"(ζ, 0, 0)": {"ζ = 0": [0, 0, 0, 43, 47, 63, 68, 69, 72, 74, 75, 83, 87, 90, 95, 95, 107, 110, 111, 112, 113, 123, 125, 130, 131, 132, 133, 134, 138, 143, 149, 152, 155, 156, 157, 159, 166, 170, 188, 198, 224, 227, 241, 241, 242, 247, 248, 251, 252, 257, 261, 263, 267, 288, 295, 310, 310, 319, 321, 321, 345, 346, 356, 365, 375, 376, 382, 385, 393, 403, 404, 406, 409, 428, 428, 428, 435, 444, 490, 502, 582, 586, 600, 614], "ζ = 1/4*": [31, 44, 47, 48, 49, 60, 75, 80, 82, 82, 83, 86, 90, 94, 96, 96, 102, 108, 114, 117, 117, 120, 125, 130, 131, 131, 134, 137, 138, 141, 149, 151, 159, 160, 162, 163, 167, 167, 177, 201, 223, 227, 235, 238, 240, 241, 242, 245, 246, 247, 250, 255, 275, 290, 296, 306, 313, 321, 328, 332, 340, 348, 349, 365, 372, 372, 372, 376, 383, 391, 405, 410, 410, 423, 428, 433, 440, 441, 471, 477, 587, 590, 599, 609], "ζ = 1/2": [24, 36, 40, 54, 66, 68, 71, 76, 90, 92, 95, 97, 99, 102, 103, 103, 106, 108, 109, 115, 115, 118, 120, 128, 128, 138, 139, 141, 143, 143, 147, 152, 158, 158, 161, 168, 173, 175, 180, 196, 215, 227, 228, 228, 235, 237, 238, 240, 241, 242, 246, 247, 255, 294, 304, 311, 314, 333, 337, 338, 342, 347, 351, 356, 358, 367, 367, 368, 379, 393, 407, 407, 413, 421, 424, 436, 437, 437, 449, 454, 596, 596, 599, 602]}, "(0, ζ, 0)": {"ζ = 0": [0, 0, 0, 43, 47, 63, 68, 69, 74, 75, 83, 83, 87, 95, 95, 97, 107, 110, 111, 112, 118, 123, 124, 125, 130, 132, 133, 134, 138, 143, 145, 149, 152, 155, 159, 164, 166, 173, 188, 198, 224, 227, 241, 241, 242, 247, 248, 251, 252, 257, 261, 263, 288, 295, 298, 307, 310, 310, 319, 321, 345, 346, 360, 367, 376, 382, 385, 393, 403, 404, 406, 409, 415, 417, 428, 428, 432, 442, 444, 502, 586, 600, 603, 603], "ζ = 1/4*": [17, 27, 32, 46, 53, 61, 65, 68, 75, 77, 84, 85, 90, 93, 94, 96, 104, 108, 110, 111, 116, 116, 120, 121, 127, 128, 132, 138, 139, 148, 149, 151, 153, 156, 158, 164, 168, 173, 191, 199, 229, 230, 237, 239, 243, 246, 246, 250, 253, 255, 258, 261, 287, 293, 299, 305, 311, 312, 323, 323, 341, 342, 363, 366, 376, 381, 386, 392, 401, 404, 406, 409, 416, 418, 430, 433, 439, 439, 443, 490, 589, 599, 603, 603], "ζ = 1/2": [30, 30, 49, 49, 61, 61, 67, 67, 74, 74, 80, 80, 95, 95, 96, 96, 105, 105, 106, 106, 112, 112, 117, 117, 126, 126, 137, 137, 144, 144, 149, 149, 156, 156, 166, 166, 170, 170, 197, 197, 235, 235, 237, 237, 240, 240, 249, 249, 250, 250, 260, 260, 289, 289, 302, 302, 312, 312, 332, 332, 333, 333, 365, 365, 378, 378, 388, 388, 402, 402, 408, 408, 418, 418, 434, 434, 438, 438, 464, 464, 594, 594, 603, 603]}, "(0, 0, ζ)": {"ζ = 0": [0, 0, 0, 43, 47, 63, 68, 70, 72, 74, 75, 83, 87, 90, 95, 95, 107, 110, 112, 113, 117, 123, 124, 130, 132, 133, 134, 137, 138, 143, 145, 152, 155, 156, 159, 164, 166, 188, 198, 209, 224, 227, 241, 242, 244, 247, 248, 251, 252, 257, 261, 263, 267, 288, 298, 310, 310, 319, 321, 321, 345, 346, 360, 375, 376, 382, 385, 393, 402, 404, 406, 409, 415, 428, 428, 432, 435, 444, 495, 502, 582, 586, 600, 603], "ζ = 1/4*": [21, 21, 29, 47, 53, 62, 63, 69, 71, 71, 74, 75, 85, 96, 99, 104, 107, 107, 111, 112, 114, 116, 119, 124, 126, 131, 133, 137, 141, 143, 144, 153, 155, 161, 167, 171, 175, 182, 188, 203, 224, 226, 239, 239, 245, 247, 251, 253, 254, 256, 260, 261, 271, 284, 293, 298, 316, 319, 321, 321, 352, 356, 363, 374, 375, 381, 383, 391, 402, 404, 405, 407, 417, 425, 431, 432, 436, 443, 496, 501, 583, 585, 600, 603], "ζ = 1/2": [38, 38, 40, 40, 55, 55, 62, 62, 65, 65, 81, 81, 86, 86, 99, 99, 105, 105, 116, 116, 117, 117, 121, 121, 129, 129, 134, 134, 142, 142, 147, 147, 163, 163, 164, 164, 184, 184, 189, 189, 225, 225, 237, 237, 246, 246, 254, 254, 256, 256, 258, 258, 282, 282, 285, 285, 320, 320, 321, 321, 364, 364, 368, 368, 374, 374, 386, 386, 403, 403, 405, 405, 422, 422, 432, 432, 439, 439, 498, 498, 584, 584, 602, 602]}}, "density_of_states": {"bin_width_cm-1": 40, "percent_of_modes": [2, 9, 15, 15, 7, 7, 8, 6, 6, 9, 8, 4, 0, 0, 4, 1]}, "mean_frequency_cm-1": 242, "mean_frequency_by_element_cm-1": {"Sr": 131, "As": 222, "F": 268}, "debye_temperature_of_the_mean_frequency_K": 464, "widest_gap_cm-1": 80, "branch_groups": [{"branches": 40, "range_cm-1": [0, 209], "kinetic_energy_percent": {"F": 56, "Sr": 28, "As": 16}}, {"branches": 40, "range_cm-1": [215, 502], "kinetic_energy_percent": {"F": 86, "As": 12}}, {"branches": 4, "range_cm-1": [582, 614], "kinetic_energy_percent": {"F": 80, "As": 20}}], "zero_point_energy_meV_per_atom": 44.9, "vibrational_free_energy_meV_per_atom": {"50 K": 44, "100 K": 41, "200 K": 26, "298 K": 1, "600 K": -115, "1000 K": -327}, "vibrational_entropy_J_per_K_mol_atoms": {"50 K": 3.1, "100 K": 9.2, "200 K": 20.0, "298 K": 28.2, "600 K": 44.4, "1000 K": 56.8}, "isochoric_heat_capacity_J_per_K_mol_atoms": {"50 K": 5.7, "100 K": 12.1, "200 K": 19.0, "298 K": 21.7, "600 K": 24.0, "1000 K": 24.6}, "isochoric_specific_heat_at_298_K_J_per_g_K": 0.591, "mean_on_site_force_constant_N_per_m": {"Sr": 107, "As": 321, "F": 104}, "rms_displacement_along_one_axis_at_298_K_Å": {"Sr": 0.1, "As": 0.11, "F": 0.153}, "rms_displacement_along_one_axis_at_0_K_Å": {"Sr": 0.043, "As": 0.043, "F": 0.072}, "rms_displacement_by_axis_at_298_K_Å": {"Sr": {"a": 0.102, "b": 0.1, "c": 0.098}, "As": {"a": 0.118, "b": 0.121, "c": 0.087}, "F": {"a": 0.153, "b": 0.158, "c": 0.147}}}, "structure": {"cell": {"a": 4.407, "b": 8.725, "c": 10.788}, "sites": [["Sr", "4c", -0.0096, 0.25, 0], ["As", "4d", 0.3697, 0.5653, 0.25], ["F", "4d", 0.089, 0.7144, 0.25], ["F", "8e", 0.0982, 0.0108, 0.6176], ["F", "8e", 0.5257, 0.6968, 0.1153]], "relaxed_in": "r²SCAN", "starting_structure": "a guess, made by putting other elements into another crystal's structure, and relaxing or resizing it with learned potentials"}, "ground_state": {"method": "r²SCAN", "program": "dft", "energy_above_hull_meV_per_atom": 28, "magnetic_order": "none"}, "notes_on_the_results": {"notes": ["The zone's boundary is listed only where a wave doubles the cell. The softest mode there has 67% of its kinetic energy on F and 31% on As. F moves furthest."]}, "run_times": {"this_property": ["r²SCAN single point (28 atoms, 32 k-points): 22 s on 4 vCPUs (AMD EPYC).", "r²SCAN single point, 104 runs: from 10 s (28 atoms, 32 k-points) to 30 s (56 atoms, 16 k-points) on 16 vCPUs (AMD EPYC), summing to 34 min.", "r²SCAN DFPT permittivity and Born charges with their ground state (28 atoms, 45 k-points, further k-points of its own for the field's response): 24 s on 16 vCPUs (AMD EPYC).", "phonopy, phonon spectrum and thermal properties from given force constants (28 atoms): 10 s on 4 vCPUs (Intel Xeon).", "phonopy, phonon density of states from given force constants (28 atoms): 2 s on 4 vCPUs (Intel Xeon).", "phonopy, phonon dispersion from given force constants (28 atoms): 2 s on 4 vCPUs (Intel Xeon).", "Together these used 9.3 vCPU-hours."]}}